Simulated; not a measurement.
{"property": "binding of a point defect to a dislocation", "host": "Mo", "host_structure": "bcc", "dislocation": "1/2⟨111⟩ screw dislocation", "burgers_vector": "1/2⟨111⟩, 2.71 Å long", "line": "⟨111⟩", "defect": "Ni in place of Mo", "series": ["Substitutes for Mo, and its vacancy, at the 1/2⟨111⟩ screw dislocation in Mo, by defect", "Ni in place of Mo at the dislocations of Mo, by dislocation", "Substitutional Ni at the 1/2⟨111⟩ screw dislocation in bcc elements, by host"], "definition": "The defect's energy in the perfect crystal less that at its best place found at the core, each over the same cell without it, so that a positive value means attraction. The defect is defined by the atoms added and removed, and may take any shape.", "cell": "A periodic cell of 693 atoms, 8.1 Å long along the line, has two straight dislocations of opposite sign. Each lies 24 Å from the nearest other, and the cell was strained to cancel its mean normal stresses across the line, which leaves shear stresses of up to 0.2 GPa. One dislocation takes the defect.", "method": "Plane-wave PAW DFT in our DFT code, at 0 K, with no vibrations or spin–orbit coupling. Every run has a cutoff of 330 eV (the middle of its fade, and below the program's default for many elements) and Gaussian smearing of 0.25 eV. PBEsol relaxed the structures, at its own lattice. The values in r²SCAN and RPBE are single points on those, scaled to each one's own volume. Each supercell's energy follows our DFT code's search for lower electronic states, magnetic ones included. The reference is a perfect supercell of 216 atoms with the same length along the line. Forces are under 0.02 eV/Å, with the atoms over 11 Å across the line from the defect held, on a 1×1×2 k-mesh that is shifted by a quarter step. Half-shifted meshes of 2×2×6 and 3×3×8 in the two cells, run from the same moments with no new search, change PBEsol's binding by +0.02 eV, which is added to each method's value. They also decide between places within 0.08 eV.", "search": "At the core the learned potential PET-OMat made 23 relaxations, from unlike sites and from random leaps. DFT relaxed 4 structures: the lowest of those and some sites picked for their strain or bonding. The perfect crystal was searched likewise, with 1 in DFT.", "known_errors": "This kind of calculation narrowly missed its check against measurements. r²SCAN gave 9 of 13 bindings within a factor of 1.5 (median error 18%), while H in Al, N in Fe, O in Ta and Ag in Al were 36 to 70% too weak. Differences between like cases had 13 of 16 signs right, but a median error of 53%, where 50% was allowed. That covers only the hosts Al, Fe, Ni, Cu, Ag, Ta and W. In a test with embedded-atom potentials, this cell bound a vacancy 0% more strongly in W and 6% more strongly in Fe than a cell over twice as wide. In 5 DFT repeats, a line at least half as long again changed the binding by 0.015 eV (3%) on average. In 11 random cases, a search twice as wide and from another seed changed none by over 0.03 eV (3%). On nine bindings in Al, Cu, Mo and W, eight of them in smaller cells, r²SCAN in VASP differed by 0.012 eV (2%) on average, and by at most 0.035 eV (9%). On 27 in Al, Nb and Ta it differed by 0.029 eV (4%) on average, and most for Fe, whose moments differed too: by 0.12 eV (14%) in Ta, and by 0.23 eV in Nb, where our DFT code found no binding. In 58 tests of r²SCAN, PBEsol and RPBE on small cells, these settings gave forces within 0.5% of those at 600 eV with the default cores.", "binding_energy_eV": {"PBEsol": 0.9, "r²SCAN": 0.91, "RPBE": 0.85}, "agreement": "All find attraction. They span 0.06 eV, or 7% of their mean size.", "by_place": {"about": "PBEsol's binding at each unlike place that it relaxed, on the relaxations' mesh, plus the finer meshes' change of the best place's binding. So the other rows can be 0.1 eV off.", "columns": ["x from the core's middle (Å)", "y", "the clean site's volume (% over the crystal's)", "nearest atoms", "binding (eV)"], "rows": [[0.0, 1.7, 3.3, "10 Mo at 2.60–2.86 Å", 0.9], [0.0, -3.1, 1.6, "12 Mo at 2.55–3.03 Å", 0.67], [0.0, 10.4, -0.2, "14 Mo at 2.67–3.19 Å", 0.13], [-12.9, -11.8, 0.1, "14 Mo at 2.71–3.10 Å", 0.02, "between the dislocations"]]}, "structures_in_PBEsol": {"about": "Of the main states. Atoms are given in Å from the guest, with z along the line, and at the core y normal to {110}. The crystal's nearest neighbours are 2.71 Å apart. A Löwdin charge depends on its basis, and suits only a comparison of the two places.", "clean_core": {"atoms_unlike_the_crystal's_by_common_neighbour_analysis_in_2.71_ang_of_line": {"other": 3}}, "at_the_core": {"ang_from_the_core's_middle": 1.7, "clean_site's_Voronoi_volume_percent_over_the_crystal's": 3.3, "nearest_atoms": "10 Mo at 2.60–2.86 Å", "ang_off_its_site": 0.15, "host_atoms_that_moved_over_0.3_bonds": 0, "Lowdin_charge_e": 0.41, "moment_added_to_the_cell_muB": 0.0, "atoms": ["Ni 0.00 0.00 0.00", "Mo 2.57 -0.17 0.35", "Mo -2.57 -0.17 -0.35", "Mo 1.31 2.04 -1.11", "Mo -1.31 2.04 1.12", "Mo -0.03 -0.16 2.67", "Mo 0.04 -0.16 -2.67", "Mo -1.27 -2.32 -0.87", "Mo 1.27 -2.32 0.87", "Mo -1.25 2.03 -1.59", "Mo 1.25 2.03 1.59", "Mo -1.32 -2.41 1.84", "Mo 1.32 -2.41 -1.84", "Mo -2.64 -0.18 2.36", "Mo 2.64 -0.18 -2.36", "Mo -2.58 -0.18 -3.07", "Mo 2.58 -0.18 3.08"]}, "in_the_perfect_crystal": {"nearest_atoms": "14 Mo at 2.71–3.08 Å", "ang_off_its_site": 0.0, "host_atoms_that_moved_over_0.3_bonds": 0, "Lowdin_charge_e": 0.43, "moment_added_to_the_cell_muB": 0.0, "atoms": ["Ni 0.00 0.00 0.00", "Mo 0.00 0.00 2.71", "Mo 1.28 2.21 -0.91", "Mo 0.00 0.00 -2.71", "Mo -2.56 0.00 -0.91", "Mo -1.28 -2.22 0.90", "Mo 2.56 0.00 0.90", "Mo -1.28 2.22 0.91", "Mo 1.28 -2.22 -0.91", "Mo -1.25 2.17 -1.78", "Mo 1.25 -2.17 1.78", "Mo 1.25 2.17 1.78", "Mo -2.51 0.00 1.78", "Mo -1.25 -2.17 -1.78", "Mo 2.51 0.00 -1.78"]}}, "run_times": ["PBEsol relaxation of the host alone in the dipole's cell, with a search for lower electronic states, in our DFT code (693 atoms): 229 s on one H100.", "a search of a defect's sites and shapes, with the learned potential PET-OMat, 2 runs (216 to 693 atoms): 52 to 57 s each on 16 vCPUs (AMD EPYC, Intel Xeon).", "PBEsol relaxation of the defect in the dipole's cell, with a search for lower electronic states, in our DFT code (693 atoms): 255 s on one H100.", "PBEsol relaxation of the defect in the dipole's cell, with a search for lower electronic states, in our DFT code, 3 runs (693 atoms): 251 to 271 s each on one H200.", "PBEsol single point of the host alone in the dipole's cell, on a finer mesh, in our DFT code (693 atoms): 78 s on one H200.", "PBEsol single point of the defect in the dipole's cell, on a finer mesh, in our DFT code (693 atoms): 114 s on one H200.", "r²SCAN single point of the defect in the dipole's cell, with a search for lower electronic states, in our DFT code (693 atoms): 382 s on one H200.", "r²SCAN single point of the host alone in the dipole's cell, with a search for lower electronic states, in our DFT code (693 atoms): 332 s on one H200.", "RPBE single point of the defect in the dipole's cell, with a search for lower electronic states, in our DFT code (693 atoms): 213 s on one H200.", "RPBE single point of the host alone in the dipole's cell, with a search for lower electronic states, in our DFT code (693 atoms): 180 s on one H200.", "PBEsol relaxation of the host alone in the perfect supercell, with a search for lower electronic states, in our DFT code (216 atoms): 694 s on 16 vCPUs (AMD EPYC).", "PBEsol relaxation of the defect in the perfect supercell, with a search for lower electronic states, in our DFT code (216 atoms): 1,062 s on 16 vCPUs (AMD EPYC).", "PBEsol single point of the host alone in the perfect supercell, on a finer mesh, in our DFT code (216 atoms): 24 s on one H100.", "PBEsol single point of the defect in the perfect supercell, on a finer mesh, in our DFT code (216 atoms): 27 s on one H200.", "r²SCAN single point of the defect in the perfect supercell, with a search for lower electronic states, in our DFT code (216 atoms): 2,032 s on 16 vCPUs (AMD EPYC).", "r²SCAN single point of the host alone in the perfect supercell, with a search for lower electronic states, in our DFT code (216 atoms): 1,395 s on 16 vCPUs (AMD EPYC).", "RPBE single point of the defect in the perfect supercell, with a search for lower electronic states, in our DFT code (216 atoms): 968 s on 16 vCPUs (AMD EPYC).", "RPBE single point of the host alone in the perfect supercell, with a search for lower electronic states, in our DFT code (216 atoms): 748 s on 16 vCPUs (AMD EPYC)."]}